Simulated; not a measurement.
{"series": "Pairs of Zn on a site of Si with a defect between the sites in silicon, at the charge 0", "what_changes": "the partner", "about": "These values are gathered from the members' own records, and the series may have further members that aren't given here. A pair of members is compared in the methods that have both. The methods disagree on it if two put it in opposite orders, each by more than any stated margin, and it's otherwise too close to tell if one is within that margin. Signs are counted likewise. A percentage is null where the mean size is within the margin. Agreement between methods doesn't show that they're right.", "quantities": [{"quantity": "the relaxation volume, in Å³", "methods_and_checks": ["Plane-wave PAW DFT, from supercells' stresses, with each method on its own lattice. Against measurements, and as a share of their mean size, HSE06 missed the volumes of 12 dopants in Si, Ge, GaAs and diamond by 20% on average, the pressure shifts of 16 levels in Si, Ge, GaAs and InP by 19%, and the traceless dipoles of 6 defects in Si and diamond by 26%, with every clear sign right. Most of those levels' shifts are largely the band's own. No other host was checked, and so no oxide or nitride."], "members": [{"member": "an interstitial Co", "HSE06": 5.7, "DD-r²SCAN": 3.9, "r²SCAN": 2.5}, {"member": "an interstitial Cr", "HSE06": 9.8, "DD-r²SCAN": 8.4, "r²SCAN": 7.4}, {"member": "an interstitial Cu", "HSE06": 8.5, "DD-r²SCAN": 7.1, "r²SCAN": 6.6}, {"member": "an interstitial F", "HSE06": 15.7, "DD-r²SCAN": 14.8, "r²SCAN": 14.7}, {"member": "an interstitial Fe", "HSE06": 8.3, "DD-r²SCAN": 6.3, "r²SCAN": 5.0}, {"member": "an interstitial H", "HSE06": 10.6, "DD-r²SCAN": 10.0, "r²SCAN": 9.9}, {"member": "an interstitial Li", "HSE06": 8.3, "DD-r²SCAN": 7.5, "r²SCAN": 7.2}, {"member": "an interstitial Na", "HSE06": 17.5, "DD-r²SCAN": 16.6, "r²SCAN": 16.3}, {"member": "an interstitial Ni", "HSE06": 6.0, "DD-r²SCAN": 4.5, "r²SCAN": 3.7}, {"member": "an interstitial O", "HSE06": 6.7, "DD-r²SCAN": 6.3, "r²SCAN": 6.2}], "agreement": {"margin": 0.7, "all methods": {"on_each_member's_sign": {"agree": 10, "disagree": 0}, "on_each_pair's_order": {"agree": 37, "disagree": 1, "too_close_to_tell": 7}}, "DD-r²SCAN against HSE06": {"on_each_member's_sign": {"agree": 10, "disagree": 0}, "on_each_pair's_order": {"agree": 39, "disagree": 0, "too_close_to_tell": 6}, "mean_difference": -1.17, "mean_absolute_difference_as_percent_of_the_mean_size": 12.0, "mean_absolute_difference_in_changes_between_members_as_percent_of_their_mean_size": 14.3}, "r²SCAN against HSE06": {"on_each_member's_sign": {"agree": 10, "disagree": 0}, "on_each_pair's_order": {"agree": 37, "disagree": 1, "too_close_to_tell": 7}, "mean_difference": -1.76, "mean_absolute_difference_as_percent_of_the_mean_size": 18.1, "mean_absolute_difference_in_changes_between_members_as_percent_of_their_mean_size": 27.2}}}]}